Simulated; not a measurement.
{"property": "local vibrational modes of a defect", "host": "cuprite Cu₂O", "formula": "Cu2O", "defect": "a vacancy of O paired with an interstitial H", "symbol": "v_O–H_i", "charge": "+1", "space_group_of_the_host": "Pn-3m", "series": ["Local modes of an interstitial H paired with another defect, in cuprite Cu₂O", "Local modes of v_O–H_i in cuprite Cu₂O, by charge", "Local modes of v_O–H_i(+1) across hosts"], "method": "Every value is calculated by DFT, and not measured, in the plane-wave PAW program VASP 6.6.1, and is in the meta-GGA r²SCAN unless it's under another method's name. The cell has 120 sites, on the lattice of r²SCAN in our DFT code, with one mean-value k-point, a cutoff of 500 eV and the PAW files Cu_GW, H_GW and O_GW_new. Its charge has a uniform background, and its forces no correction for that. Each run began with a rough one in PBEsol, from neutral atoms, whose mismatch in charge can set off a BRMIX warning there. The form and spin that it starts from were the lowest at this charge in HSE06, in a search of many sites, shapes and spins in our DFT code, on an earlier build, in which this charge is stable for some Fermi levels. That leaves out states whose carrier spreads into the host's bands. Such a search misses a lower form in about 4% of cases. r²SCAN relaxed that start, and moved the light atom (H#1) by ±0.02 Å along three axes. The other force constants began as the perfect supercell's in r²SCAN, with guessed springs for new bonds. Those that a local mode needs were then calculated, by further moves along it, until at least 95% of it lay along calculated moves. That analysis is by our own code. To compare methods, r²SCAN, the screened hybrid HSE06 and the GGAs PBEsol and RPBE were each set to relax the defect in a cell of 72 sites with one k-point, and to move it there along the highest of those modes, up to three (only the highest of a degenerate set), allowing for a small change in their shape. All keep that one lattice. Each method's own would change its values. There is no dispersion term, spin–orbit coupling, temperature or zero-point expansion of the lattice.", "lab_check": "For modes of H, r²SCAN passed a check against 43 measured lines, mostly stretches, in Si, Ge, III–V and II–VI compounds and oxides. Taking the anharmonic fundamental where one is given, it was 3.3% off on average and 12% at worst, and its changes between defects in one host were 15% off, with the right sign in all 61 that were over 3%. Ten of those stretches have only a harmonic value, which was 5% too high on average. With the same anharmonic shifts, HSE06 was about 4% off (mostly too high), PBEsol 6% (mostly too low) and RPBE 3%. Over both H and heavier atoms, 45 isotope shifts were 4.6% off. Most of the measured lines were read in abstracts, reviews and tables, and no mode in a gap of the host's bands was among them.", "known_error": "Most defects' modes in such crystals differ by under 3% between this cell and a smaller one. But among those for which the smaller was given up, as here, they differed by up to 15%, and no cell larger than this one was tried. Harder PAW files at 950 eV changed 115 defects' modes by 0.5% on average and 7% at most. Moving every atom changed three defects' by at most 0.2%. A mode near a band's edge can count as local in one cell and not in another, and one can be missed if it's weakly localised, above all in a gap, or if it lies mostly on a displaced neighbour. Under 1,000 cm⁻¹ HSE06's values, which come from its forces, are now and then rough. ", "definitions": "A local mode here lies outside the perfect crystal's phonon bands (over 1% above their top, or in a gap and 2.5% clear of them), and has at least 30% of its kinetic energy on the light atoms and their neighbours. The defect's other atoms may have modes of their own, which are given apart, and only where they were calculated and lie over 2% above the bands. The point group is that of the atoms within about 3 Å of the defect, to 0.05 Å. Modes that it makes degenerate are given as one, at their mean, since the cell's shape and its k-points can split them, and can lower the point group too. Wavenumbers are harmonic unless they're called anharmonic, and are for each element's commonest isotope. Whether a mode shows in infrared absorption or Raman scattering isn't calculated. A light atom's force constants and own wavenumbers are with every other atom held, along its three principal axes, and aren't lines of a spectrum. Its quartiles are those of the wavenumbers among which its kinetic energy along that axis is shared once all atoms move. Inside the host's bands these are rough, since they rest mostly on the perfect crystal's force constants, and are no sharp lines. A small v is a vacancy.", "notes": ["In the search the H simply filled the vacancy's site, so this is substitutional H.", "A smaller cell, of 72 sites, was tried first and given up. A light atom's bond came out 0.6% off the search's."], "structure_in_r²SCAN": {"shape": "One H lies on a 4-fold site of O, with 4 Cu at 1.62 Å.", "point_group": "D2d, but within 0.15 Å of Td", "atoms_Å": {"H#1": "0.000 0.000 0.000", "Cu#2": "0.944 -0.889 -0.969", "Cu#3": "0.946 0.891 0.965", "Cu#4": "-0.977 -0.883 0.946", "Cu#5": "-0.973 0.882 -0.950"}, "largest_force_left_eV/Å": 0.006}, "electrons_in_r²SCAN": {"net_spin_μB": 0, "least_gap_within_one_spin_at_the_k_point_eV": 1.04, "energies_of_other_net_spins_above_it_unrelaxed_with_72_sites_and_one_k_point_eV": {"2 μB": 1.14}}, "top_of_the_host's_phonon_bands_in_r²SCAN": "648 cm⁻¹, from the force constants of a perfect cell of 120 sites. Those lack the long-range field of the longest longitudinal optical waves, which may lie higher, or in a gap. Without that field a gap among the optical bands can also close, and a mode in it then isn't listed.", "local_modes": [{"r²SCAN_wavenumber_cm⁻¹": 1318, "degeneracy": 2, "split_in_this_cell_into_cm⁻¹": [1320, 1317], "lies": "104% above the host's phonon bands", "shares_of_its_kinetic_energy": {"H#1": 0.99}, "isotopes_in_r²SCAN": [{"change": "D in place of H at H#1", "wavenumber_cm⁻¹": 939, "shift_cm⁻¹": -379.3, "ratio_of_H's_to_D's": 1.404}], "by_method_with_72_sites_and_one_k_point_cm⁻¹": {"r²SCAN": 1289, "HSE06": 1269, "PBEsol": 1280, "RPBE": 1329, "r²SCAN with harder PAW files at 950 eV": 1307}, "methods'_range_as_%_of_their_mean": 4.6}, {"r²SCAN_wavenumber_cm⁻¹": 1238, "degeneracy": 1, "lies": "91% above the host's phonon bands", "shares_of_its_kinetic_energy": {"H#1": 0.99}, "moves_for_a_longest_of_1": {"H#1": "0.04 -0.99 0.15"}, "changes_of_bonds_with_those_moves": {"H#1–Cu#3": 0.44, "H#1–Cu#2": -0.48, "H#1–Cu#4": -0.61, "H#1–Cu#5": 0.65}, "direction_of_H#1's_move": "9° from a ⟨100⟩ direction", "isotopes_in_r²SCAN": [{"change": "D in place of H at H#1", "wavenumber_cm⁻¹": 883, "shift_cm⁻¹": -355.9, "ratio_of_H's_to_D's": 1.403}], "by_method_with_72_sites_and_one_k_point_cm⁻¹": {"r²SCAN": 1245, "HSE06": 1260, "PBEsol": 1226, "RPBE": 1294, "r²SCAN with harder PAW files at 950 eV": 1260}, "methods'_range_as_%_of_their_mean": 5.4}], "light_atoms_in_r²SCAN": [{"atom": "H#1", "neighbours_Å": {"Cu#3": 1.619, "Cu#2": 1.619, "Cu#4": 1.621, "Cu#5": 1.621}, "principal_axes": [{"axis": "1.00 0.04 0.00", "force_constant_eV/Å²": 6.37, "own_wavenumber_cm⁻¹": 1311, "quartiles_cm⁻¹": [1320, 1320, 1320]}, {"axis": "0.00 0.15 0.99", "force_constant_eV/Å²": 6.34, "own_wavenumber_cm⁻¹": 1308, "quartiles_cm⁻¹": [1320, 1320, 1320]}, {"axis": "0.04 -0.99 0.15", "force_constant_eV/Å²": 5.61, "own_wavenumber_cm⁻¹": 1230, "quartiles_cm⁻¹": [1240, 1240, 1240]}], "harmonic_zero_point_energy_saved_by_D_meV": 69}], "bonds_by_method_with_72_sites_and_one_k_point_Å": {"mean from H#1 to Cu#3, Cu#2, Cu#4 and Cu#5": {"r²SCAN": 1.629, "HSE06": 1.646, "PBEsol": 1.639, "RPBE": 1.618, "r²SCAN with harder PAW files at 950 eV": 1.631}}, "host_crystal": {"primitive_cell_Å": ["4.2470 0.0000 0.0000", "0.0000 4.2470 0.0000", "0.0000 0.0000 4.2470"], "supercell_matrices": {"120 sites": [[-2, 1, 2], [2, -2, 1], [2, 1, 2]], "72 sites": [[2, -1, -1], [-2, -1, -1], [1, 1, -2]]}}, "run_times": ["r²SCAN relaxation, force constants and local modes, in VASP, in the small cell (72 atoms): 2,702 s on 16 vCPUs (AMD EPYC).", "r²SCAN relaxation, force constants and local modes, in VASP, in the main cell (120 atoms): 2,117 s on 32 vCPUs (AMD EPYC).", "r²SCAN relaxation and displacements, in VASP, in the small cell (72 atoms): 1,482 s on 16 vCPUs (Intel Xeon).", "HSE06 relaxation and displacements, in VASP, in the small cell (72 atoms): 2,206 s on 32 vCPUs (AMD EPYC).", "PBEsol relaxation and displacements, in VASP, in the small cell (72 atoms): 647 s on 16 vCPUs (AMD EPYC).", "RPBE relaxation and displacements, in VASP, in the small cell (72 atoms): 778 s on 16 vCPUs (AMD EPYC).", "r²SCAN relaxation and displacements, in VASP, in the small cell, with harder PAW files at 950 eV (72 atoms): 4,913 s on 16 vCPUs (Intel Xeon).", "r²SCAN single point at another spin, in VASP, in the small cell (72 atoms): 210 s on 16 vCPUs (AMD EPYC)."]}